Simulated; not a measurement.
{"formula": "ZrPt7Ge2", "space_group": "I4/mmm", "property": "orbital make-up of the electronic states", "method": {"name": "r²SCAN, with Löwdin's projections of the states", "program": "our DFT code", "known_error": "In our tests on 61 crystals, our DFT code and VASP agreed within 0.05 eV on a centre and 1 point on a share nine times in ten, but another choice of orbitals often changes a share by 10 to 60% of itself, and typically moves a centre by 0.1 eV, or by 0.3 for an early metal's d and 0.7 for a metal's p."}, "notes": ["Our DFT code projects the states on free atoms' orbitals, made orthogonal by Löwdin's method, and our own script averages over energy, so counts and shares are approximate.", "A shell's centre is the mean energy of the middle 80% of its filled states, over all its element's atoms, and its marks are the means around their 10% and 90% points. Its count includes its share of the bonds, so a formally empty shell has one too.", "Energies are from the Fermi level, and states are counted down to −12 eV, or −17 for Zr 4d, Ge 4s and Ge 4p. A shell may have gaps between its marks, so its centre is a mean and needn't be a level. Weight in a distant band can pull a mark far out, and the centre too.", "Densities of states are of both spins, and are converged to about 5%, except beside narrow peaks and in dips. Those at the Fermi level are averaged over about 0.1 eV, so beside a steep edge they take in its tail.", "The rest of the states lies in shells that aren't named, such as most elements' outer s, or in no orbital, as between the atoms. Most metals' empty p shells aren't projected on, so their neighbours' counts and shares take in part of that weight.", "These states are calculated without spin–orbit coupling, which would split Pt 5d."], "structure": {"cell": {"a": 4.029, "c": 20.274}, "sites": [["Zr", "2a", 0, 0, 0], ["Pt", "2b", 0, 0, 0.5], ["Pt", "4d", 0, 0.5, 0.25], ["Pt", "8g", 0, 0.5, 0.0991], ["Ge", "4e", 0, 0, 0.3254]], "relaxed_in": "r²SCAN", "starting_structure": "a guess, made by putting other elements into another crystal's structure, and relaxing or resizing it with learned potentials"}, "values": {"filled_shells": {"Zr 4d": {"electrons_per_atom": 2.9, "centre_eV": -3.93, "lower_mark_eV": -6.4, "upper_mark_eV": -1.3}, "Pt 5d": {"electrons_per_atom": 9.0, "centre_eV": -3.78, "lower_mark_eV": -6.1, "upper_mark_eV": -1.7}, "Ge 4s": {"electrons_per_atom": 1.4, "centre_eV": -10.19, "lower_mark_eV": -11.7, "upper_mark_eV": -2.9}, "Ge 4p": {"electrons_per_atom": 2.8, "centre_eV": -5.19, "lower_mark_eV": -7.4, "upper_mark_eV": -1.5}}, "states_at_the_fermi_level_per_eV_per_atom": 0.25, "mean_states_per_eV_per_atom_in_ranges_from_the_fermi_level": {"−1.5 to 0 eV": 0.43, "−0.3 to 0 eV": 0.27, "0 to 0.3 eV": 0.23, "0 to 1.5 eV": 0.4}, "shares_at_the_fermi_level_percent": {"Pt 5d": 49, "Ge 4p": 18, "Zr 4d": 9, "Ge 4s": 4, "the rest": 21}, "states_at_the_fermi_level_per_eV_per_atom_of_its_element": {"Zr 4d": 0.21, "Pt 5d": 0.17, "Ge 4s": 0.045, "Ge 4p": 0.23}}, "ground_state": {"method": "r²SCAN", "program": "our DFT code", "energy_above_hull_meV_per_atom": 0, "magnetic_order": "none"}, "notes_on_the_results": {"notes": ["Within 1.5 eV of the Fermi level the density of states, per eV and atom and averaged over about 0.1 eV, is highest (0.65) at +1.40 eV. Within 1.5 eV of the Fermi level it is lowest (0.22) at +0.15 eV."]}, "run_times": {"this_property": ["Our DFT code, r²SCAN single point with density of states (10 atoms, 9×9×9 k-mesh, 17×17×17 k-mesh for the density of states): 41 s on 16 vCPUs (AMD EPYC)."]}}